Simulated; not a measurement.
{"formula": "AuGaS2", "space_group": "Fdd2", "property": "band gap", "method": {"name": "HSE06, without phonons or spin–orbit coupling, but for the values that name the coupling", "program": "dft", "known_error": "In our tests on 150 semiconductors to which it gave 1 to 4 eV, HSE06 missed the measured gap by 0.3 eV on average, and was up to about 1 eV too narrow in ionic ones."}, "notes": ["HSE06's band edges were sought on its k-mesh, at points where the ground state's bands lie at or near their edges, and where its own levels pointed to a narrower gap. So a place that symmetry doesn't fix is usually taken from those bands, and is only rough.", "The change that spin–orbit coupling makes to the gap is from HSE06 made self-consistent with it.", "In our tests on 16 gaps under 4 eV, HSE06 with the coupling was 0.2 eV narrower than measured on average, and it can be 1 eV narrower in an ionic crystal.", "Coordinates of k are in the reciprocal axes of the conventional cell."], "caution": "The crystal's structure or ground state is in some doubt; see the notes after the results.", "structure": {"cell": {"a": 7.906, "b": 8.133, "c": 10.974}, "sites": [["Au", "8a", 0, 0, 0], ["Ga", "8a", 0, 0, 0.4089], ["S", "16b", 0.0335, 0.2607, 0.8029]], "relaxed_in": "r²SCAN", "starting_structure": "a guess, made by putting other elements into another crystal's structure, and relaxing or resizing it with learned potentials"}, "values": {"band_gap_eV": 2.59, "gap_type": "indirect", "valence_top_at": "near k = (0.44, 0.75, 0)", "conduction_bottom_at": "Γ", "least_direct_gap_eV": 2.99, "least_direct_gap_at": "Γ", "band_gap_with_spin_orbit_eV": 2.52, "least_direct_gap_with_spin_orbit_eV": 2.97}, "ground_state": {"method": "r²SCAN", "program": "dft", "energy_above_hull_meV_per_atom": 81, "band_gap_eV": 1.98, "band_gap_with_spin_orbit_eV": 1.91, "magnetic_order": "none"}, "notes_on_the_results": {"notes": ["The remaining notes are on the crystal's structure and ground state.", "Another structure of this formula, one built by analogy with a form of AgGaS₂, in space group Cc, lies 46 meV per atom below the crystal."]}, "run_times": {"this_property": ["HSE06 single point with band energies, 2 runs (8 atoms): 9 s (3×3×3 k-mesh, bands at 1 k-point) and 31 s (4×4×4 k-mesh, bands at 3 k-points) on 16 vCPUs (Intel Xeon).", "HSE06+SOC single point with band energies (8 atoms, 3×3×3 k-mesh, bands at 1 k-point): 63 s on 16 vCPUs (Intel Xeon).", "Together these used 27 vCPU-minutes."]}}